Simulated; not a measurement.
{"formula": "Y2ScSbO7", "space_group": "Imma", "property": "Raman spectrum", "method": {"name": "harmonic modes at Γ, from force constants, Born charges and Raman tensors by perturbation theory in r²SCAN, with Placzek's formula for a powder's areas at 532 nm and 300 K, off resonance", "program": "The DFT code, with our own scripts for the modes, their symmetries and their areas", "known_error": "In our tests on 40 insulators, half of 110 measured Raman lines were met within 1.4%, and nine in ten within 7%; the line of largest area was the one that is measured strongest in 8 of 10 crystals (whose spectra we took from memory), and no efficiency was set against a measured one."}, "notes": ["Strongest means of largest area. Widths aren't calculated, and a narrow line may stand taller.", "Only a few kinds of bond are examined in naming a mode's motion, so it may also stretch others.", "The values leave out spin–orbit coupling.", "The remaining notes are on the crystal's structure and ground state.", "The gap in r²SCAN is typically 20 to 30% too narrow, by our tests."], "structure": {"cell": {"a": 7.274, "b": 7.374, "c": 10.327}, "sites": [["Y", "4a", 0, 0, 0], ["Y", "4c", 0.25, 0.25, 0.25], ["Sc", "4d", 0.25, 0.25, 0.75], ["Sb", "4b", 0, 0, 0.5], ["O", "4e", 0, 0.25, 0.1293], ["O", "4e", 0, 0.25, 0.4281], ["O", "4e", 0, 0.25, 0.8495], ["O", "16j", 0.2006, 0.0291, 0.6255]], "relaxed_in": "r²SCAN", "starting_structure": "a guess, made by putting other elements into another crystal's structure, and relaxing or resizing it with learned potentials"}, "values": {"lines_allowed_by_symmetry": 21, "strongest_line_cm-1": 763, "strongest_line_percent_of_area": 27, "strongest_line_efficiency_1e-9_per_cm_per_sr": 120, "total_efficiency_1e-9_per_cm_per_sr": 440, "lines": [{"frequency_cm-1": 200, "symmetry": "B2g", "area_percent_of_strongest": "<1", "kinetic_energy_and_motion": "O 100%"}, {"frequency_cm-1": 222, "symmetry": "B1g", "area_percent_of_strongest": "<1", "kinetic_energy_and_motion": "O 100%"}, {"frequency_cm-1": 244, "symmetry": "B2g", "area_percent_of_strongest": 43, "kinetic_energy_and_motion": "O 100%"}, {"frequency_cm-1": 288, "symmetry": "B3g", "area_percent_of_strongest": "<1", "kinetic_energy_and_motion": "O 100%"}, {"frequency_cm-1": 299, "symmetry": "Ag", "area_percent_of_strongest": 30, "kinetic_energy_and_motion": "O 100%"}, {"frequency_cm-1": 340, "symmetry": "Ag", "area_percent_of_strongest": 28, "kinetic_energy_and_motion": "O 100%"}, {"frequency_cm-1": 348, "symmetry": "B3g", "area_percent_of_strongest": 38, "kinetic_energy_and_motion": "O 100%"}, {"frequency_cm-1": 358, "symmetry": "B1g", "area_percent_of_strongest": 9, "kinetic_energy_and_motion": "O 100%"}, {"frequency_cm-1": 396, "symmetry": "B3g", "area_percent_of_strongest": 21, "kinetic_energy_and_motion": "O 100%"}, {"frequency_cm-1": 422, "symmetry": "Ag", "area_percent_of_strongest": 14, "kinetic_energy_and_motion": "O 100%"}, {"frequency_cm-1": 431, "symmetry": "B2g", "area_percent_of_strongest": 6, "kinetic_energy_and_motion": "O 100%"}, {"frequency_cm-1": 497, "symmetry": "Ag", "area_percent_of_strongest": 57, "kinetic_energy_and_motion": "O 100%"}, {"frequency_cm-1": 507, "symmetry": "B3g", "area_percent_of_strongest": 5, "kinetic_energy_and_motion": "O 100%"}, {"frequency_cm-1": 520, "symmetry": "B2g", "area_percent_of_strongest": 14, "kinetic_energy_and_motion": "O 100%; stretches Sc–O"}, {"frequency_cm-1": 540, "symmetry": "Ag", "area_percent_of_strongest": 4, "kinetic_energy_and_motion": "O 100%"}, {"frequency_cm-1": 570, "symmetry": "B2g", "area_percent_of_strongest": "<1", "kinetic_energy_and_motion": "O 100%"}, {"frequency_cm-1": 595, "symmetry": "B1g", "area_percent_of_strongest": 3, "kinetic_energy_and_motion": "O 100%; stretches Sb–O and Sc–O"}, {"frequency_cm-1": 625, "symmetry": "B3g", "area_percent_of_strongest": 2, "kinetic_energy_and_motion": "O 100%; stretches Sb–O"}, {"frequency_cm-1": 727, "symmetry": "B2g", "area_percent_of_strongest": 3, "kinetic_energy_and_motion": "O 100%; stretches Sc–O and Sb–O"}, {"frequency_cm-1": 763, "symmetry": "Ag", "area_percent_of_strongest": 100, "kinetic_energy_and_motion": "O 100%; stretches Sb–O and Sc–O"}, {"frequency_cm-1": 812, "symmetry": "B3g", "area_percent_of_strongest": "<1", "kinetic_energy_and_motion": "O 100%; stretches Sb–O"}], "optical_modes_by_where_symmetry_allows_them": {"Raman": "6Ag + 3B1g + 6B2g + 6B3g", "infrared": "13B1u + 11B2u + 11B3u", "neither Raman nor infrared": "7Au"}, "mean_electronic_permittivity": 4.06}, "ground_state": {"method": "r²SCAN", "program": "dft", "energy_above_hull_meV_per_atom": 0, "magnetic_order": "none"}, "notes_on_the_results": {"notes": ["In the vibration at 763 cm⁻¹, with the largest move of an atom taken as 0.1 Å, the first-order changes of length include 0.00 to +0.10 Å for Sb–O (1.96 to 1.99 Å long, and changing most at 1.96), −0.08 to 0.00 Å for Sc–O (2.09 to 2.11 Å long) and −0.02 to 0.00 Å for Y–O (2.20 to 2.59 Å long, and changing most at 2.45).", "For the three strongest lines, the sites with at least 15% of the kinetic energy are: O4 (100%) in the Ag line at 763 cm⁻¹; O4 (64%), O2 (21%) and O3 (15%) in the Ag line at 497 cm⁻¹; O4 (83%) and O2 (16%) in the B2g line at 244 cm⁻¹. An element's sites are numbered in the structure's order.", "A separate calculation of its harmonic spectrum, by frozen waves, found no imaginary mode at its own wavevectors."]}, "run_times": {"this_property": ["r²SCAN DFPT Γ-point phonons, permittivity and Born charges with their ground state (22 atoms, 45 k-points, further k-points of its own for the field's response): 49 s on 16 vCPUs (AMD EPYC).", "r²SCAN DFPT Raman tensors and χ⁽²⁾ with their ground state (22 atoms, 3×3×3 k-mesh, further k-points of its own for the field's response): 80 s on 16 vCPUs (AMD EPYC).", "Together these used 34 vCPU-minutes."]}}